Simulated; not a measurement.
{"material": "P2₁/c As₂Se₃(010) on I4mm Pb₂ZrTiO₆(110) [perovskite (100)]", "family": "junctions of semiconductors and insulators", "design": {"substrate": "Pb2ZrTiO6", "film": "As2Se3", "fit": 1}, "method": "One abrupt interface between two stoichiometric slabs in vacuum, at 0 K, with the film strained to the substrate. Indices are on the axes of each space group's standard setting. Each crystal was relaxed beforehand in r²SCAN+rVV10 in VASP. The learned potential PET-MAD ranked its faces and endings, and with D3 chose the arrangement, and but for magnetic metals and some other magnets set the film's thinning and inner displacements and each slab's far face, which DFT holds as they are. r²SCAN+rVV10 in our DFT code (PAW, 480 eV, dipole correction) relaxed up to 6 Å on each side of the interface, and the same atoms of each slab alone, for up to three pairs of endings. The values are those of the pair with the highest work of separation less the cost of its two cuts, which is the potential's less what the bare slabs gain in DFT. Band edges are those of the unstrained bulk crystals in HSE06, plus any spin–orbit shift, lined up by the atoms' potentials in each slab's middle, and followed to the interface along any field there. The spin–orbit shifts of Pb₂ZrTiO₆ are HSE06's own, on that build. They're how far the whole zone's edges move, against the mean potential, when the coupling is turned on. The spin–orbit shifts of As₂Se₃ are from r²SCAN in VASP.", "check_against_measurements": {"summary": "The valence offsets were compared with published measurements on 103 pairs, whatever face was measured, and the conduction offsets on 40, many of them derived from measured gaps. They were 0.91 and 0.93 eV off (root mean square). Half of the valence offsets were within 0.38 eV, but 19 missed by over 1 eV, and the worst by 3.9 eV. Sorted afterwards, those with a face that is said to be made neutral by a partly filled plane, or with a warning of a field, did no better than predicting no change, and those with a gap of over 6 eV were about 1.2 eV off. The work and the dipole are unchecked. About a fifth of the library was added after this comparison: most of its magnets, ordered alloys and semimetals, every crystal of over 24 atoms, and those with Pr, Nd or a noble gas.", "properties": {"valence offset": {"bar": "missed, with a mean error in a change of 0.92 eV, against a bar of 0.35 and 1.76 for predicting no change", "least_change_taken_as_resolved": "0.95 eV"}, "conduction offset": {"bar": "missed, with a mean error in a change of 0.70 eV, against a bar of 0.35 and 1.42 for predicting no change", "least_change_taken_as_resolved": "0.95 eV"}}}, "known_limit": "Our DFT code often warns that a k-mesh, which is shifted off Γ, lacks the crystal's symmetry. For 107 bulk crystals with that warning, the HSE06 gaps were within 0.1 eV of VASP's. Its effect on the slabs is untested.", "warnings": ["Pb₂ZrTiO₆ is a small ordered cell, which stands for a crystal whose mixed atoms are usually disordered. Its gap and band edges may differ from a random one's by a few tenths of an eV.", "Nothing tests how far the two crystals would react in time, or whether this interface could be grown. Other faces, endings or oxygen contents can give very different values."], "caution": "Some of these results are doubtful; see the notes after them.", "substrate": {"formula": "Pb2ZrTiO6", "space_group": "I4mm", "lattice_lengths_A": [5.683, 5.683, 8.287], "face": "(110)", "cells_in_the_ending": 1, "outer_planes_before_relaxing": "ZrTiO₄, Pb₂O₂ at 2.0 Å", "on_the_relaxed_bare_face": "each element's outermost atom lies at a depth of 0.0 Å for O, 0.3 Å for Zr, 0.3 Å for Ti and 1.7 Å for Pb", "hse06_gap_eV": 3.11, "r2scan_rvv10_gap_without_spin_orbit_coupling_eV": 2.58, "spin_orbit_coupling_included": true, "bare_ionisation_energy_eV": 5.95, "bare_electron_affinity_eV": 2.84}, "film": {"formula": "As2Se3", "space_group": "P2_1/c", "lattice_lengths_A": [4.306, 9.982, 12.828], "face": "(010)", "cells_in_the_ending": 1, "outer_planes_before_relaxing": "Se₂, As₂Se at 1.0 Å, As₂Se at 2.2 Å, Se₂ at 3.0 Å", "on_the_relaxed_bare_face": "each element's outermost atom lies at a depth of 0.0 Å for Se and 0.9 Å for As", "note": "The lattice lengths are the unstrained crystal's, and the bare levels the strained film's.", "hse06_gap_eV": 1.95, "r2scan_rvv10_gap_without_spin_orbit_coupling_eV": 1.47, "spin_orbit_coupling_included": true, "bare_ionisation_energy_eV": 5.61, "bare_electron_affinity_eV": 3.66}, "fit": "2 cells of As₂Se₃(010) on 3 of Pb₂ZrTiO₆(110), with [100] along [001], in 99.9 Å² and 250 atoms; the film is strained by −0.5% and −3.8% in the plane and +1.2% along its normal", "values": {"valence_offset_eV": -0.06, "conduction_offset_eV": -1.22, "work_of_separation_J_per_m2": 0.44, "shortest_distance_across_A": 2.85, "interface_dipole_eV": -0.4, "alignment": "between types I and II, as the two valence edges are nearly level"}, "standard_errors": {}, "definitions": {"valence_offset_eV": "The film's valence edge less the substrate's.", "conduction_offset_eV": "The film's conduction edge less the substrate's.", "work_of_separation_J_per_m2": "The energy to part the interface into two relaxed slabs, with the film still strained.", "shortest_distance_across_A": "The shortest distance between an atom of the substrate and one of the film.", "interface_dipole_eV": "How far joining raises the film's levels against the substrate's, from where a common vacuum level puts them."}, "search": ["the learned potential PET-MAD, with D3's dispersion, relaxed 32 placings of 2 pairs of endings, and has a work of separation of 0.47 J/m² for this one", "Pb₂ZrTiO₆ ends, before relaxing and in one cell of its face, in ZrTiO₄, Pb₂O₂ at 2.0 Å", "As₂Se₃ ends, before relaxing and in one cell of its face, in Se₂, As₂Se at 1.0 Å, As₂Se at 2.2 Å, Se₂ at 3.0 Å", "Pb₂ZrTiO₆'s indices are on its ordered cell's axes, and its (110) is the (100) face of its parent perovskite"], "other_endings": ["in the same DFT with Pb₂ZrTiO₆ ending in Pb₂O₂, ZrTiO₄ at 2.1 Å, which ranks 0.08 J/m² behind: valence offset +0.19 eV, conduction offset −0.97 eV, dipole +0.20 eV and work of separation 0.37 J/m², with a bare ionisation energy of 5.60 eV for Pb₂ZrTiO₆ and Se–O nearest across (its joined cell's furthest atom, of O, moved 0.52 Å)"], "bonding": "shortest distance across 2.85 Å (Se–Ti, the film's atom first); contacts within 1.17 times their covalent radii and 0.7 Å of both atoms' shortest: Se–Ti 2.0 per nm² at 2.85–2.92 Å, Se–Zr 3.0 per nm² at 2.91–3.15 Å", "structure": {"cell_A": [[-5.949, 5.769, 0.0], [-5.418, -11.539, 0.0], [0.0, 0.0, 57.6]], "symbols": "O Pb Pb O Zr Ti O O O O O Pb Pb O Zr Ti O O O O O Pb Pb O Zr Ti O O O O O Pb Pb O Zr Ti O O O O O Pb Pb O Zr Ti O O O O O Pb Pb O Zr Ti O O O O O Pb Pb O Zr Ti O O O O O Pb Pb O Zr Ti O O O O O Pb Pb O Zr Ti O O O O O Pb Pb O Zr Ti O O O O O Pb Pb O Zr Ti O O O O O Pb Pb O Zr Ti O O O O O Pb Pb O Zr Ti O O O O O Pb Pb O Zr Ti O O O O O Pb Pb O Zr Ti O O O O Se Se As As Se Se As As Se Se Se Se As As Se Se As As Se Se Se Se As As Se Se As As Se Se Se Se As As Se Se As As Se Se Se Se As As Se Se As As Se Se Se Se As As Se Se As As Se Se Se Se As As Se Se As As Se Se Se Se As As Se Se As As Se Se Se Se As As Se Se As As Se Se Se Se As As Se Se As As Se Se", "substrate_atoms": 150, "positions_from_the_learned_potential_A": [[-6.74, 1.56, 6.81], [-1.5, -1.91, 6.91], [-4.3, -4.34, 6.84], [-3.88, -2.07, 6.94], [-7.05, 1.13, 8.8], [-4.12, -1.68, 8.76], [-2.16, -2.91, 8.86], [-5.62, -0.61, 8.7], [-2.78, -0.24, 8.73], [-4.97, -3.51, 8.9], [-3.85, -1.85, 10.77], [-4.16, -4.44, 10.92], [-1.41, -1.68, 10.86], [-6.83, 1.11, 10.89], [-4.09, -1.63, 12.85], [-7.05, 1.24, 12.85], [-5.49, -0.27, 12.85], [-2.42, -3.25, 12.85], [-5.32, -3.32, 12.85], [-2.44, -0.35, 12.85], [-6.85, 1.05, 14.8], [-1.35, -1.49, 14.86], [-4.15, -4.37, 14.86], [-3.88, -1.84, 14.92], [-7.06, 1.25, 16.87], [-4.08, -1.65, 16.87], [-2.52, -3.16, 16.87], [-5.39, -0.37, 16.87], [-2.52, -0.44, 16.87], [-5.24, -3.24, 16.87], [-3.88, -1.84, 18.82], [-4.15, -4.37, 18.88], [-1.35, -1.49, 18.88], [-6.85, 1.05, 18.94], [-4.04, -1.67, 20.88], [-7.1, 1.22, 20.88], [-5.4, -0.23, 20.9], [-2.43, -3.27, 20.85], [-5.34, -3.31, 20.82], [-2.46, -0.31, 20.83], [-6.85, 1.11, 22.84], [-1.17, -1.53, 23.3], [-3.96, -4.41, 23.23], [-3.93, -1.74, 22.95], [-6.96, 1.25, 24.84], [-4.11, -1.59, 24.76], [-2.51, -3.18, 24.78], [-5.43, -0.36, 24.86], [-2.56, -0.4, 24.95], [-5.29, -3.16, 24.82], [-6.39, -9.98, 6.81], [-7.09, -7.68, 6.91], [-4.48, 1.42, 6.84], [-4.06, 3.7, 6.94], [-1.28, 1.13, 8.8], [-4.3, 4.09, 8.76], [-7.76, -8.68, 8.86], [-5.8, 5.16, 8.7], [-8.38, -6.01, 8.73], [-5.14, 2.26, 8.9], [-9.45, -7.62, 10.77], [-4.34, 1.33, 10.92], [-7.01, -7.45, 10.86], [-6.47, -10.43, 10.89], [-4.26, 4.14, 12.85], [-1.28, 1.24, 12.85], [-5.67, 5.5, 12.85], [-2.59, 2.52, 12.85], [-5.5, 2.45, 12.85], [-8.03, -6.12, 12.85], [-1.08, 1.05, 14.8], [-6.94, -7.26, 14.86], [-4.32, 1.39, 14.86], [-4.06, 3.93, 14.92], [-1.29, 1.25, 16.87], [-4.25, 4.12, 16.87], [-2.69, 2.61, 16.87], [-5.57, 5.4, 16.87], [-8.12, -6.21, 16.87], [-5.41, 2.53, 16.87], [-4.06, 3.93, 18.82], [-4.32, 1.39, 18.88], [-6.94, -7.26, 18.88], [-1.08, 1.05, 18.94], [-9.71, -7.37, 20.86], [-6.68, -10.32, 20.92], [-11.1, -6.02, 20.91], [-2.6, 2.5, 20.9], [-5.48, 2.45, 20.86], [-8.02, -6.15, 20.86], [-6.63, -10.35, 22.94], [-6.77, -7.26, 22.62], [-4.29, 1.24, 22.61], [-9.44, -7.63, 22.93], [-6.77, -10.22, 24.94], [-9.55, -7.52, 24.73], [-8.17, -8.86, 25.15], [-10.98, -6.14, 24.76], [-8.26, -6.1, 24.92], [-5.51, 2.67, 24.92], [-6.57, -4.21, 6.81], [-7.27, -1.91, 6.91], [-10.07, -4.34, 6.84], [-3.7, -7.84, 6.94], [-6.87, -4.64, 8.8], [-3.95, -7.45, 8.76], [-7.93, -2.91, 8.86], [-5.45, -6.38, 8.7], [-8.55, -0.24, 8.73], [-4.79, -9.28, 8.9], [-3.67, -7.62, 10.77], [-9.94, -4.44, 10.92], [-7.18, -1.68, 10.86], [-6.65, -4.66, 10.89], [-3.91, -7.4, 12.85], [-6.87, -4.53, 12.85], [-5.31, -6.04, 12.85], [-8.19, -3.25, 12.85], [-5.14, -9.09, 12.85], [-8.21, -0.35, 12.85], [-6.68, -4.72, 14.8], [-7.12, -1.49, 14.86], [-9.92, -4.37, 14.86], [-3.7, -7.61, 14.92], [-6.89, -4.52, 16.87], [-3.9, -7.42, 16.87], [-8.29, -3.16, 16.87], [-5.21, -6.14, 16.87], [-8.29, -0.44, 16.87], [-5.06, -9.01, 16.87], [-3.7, -7.61, 18.82], [-9.92, -4.37, 18.88], [-7.12, -1.49, 18.88], [-6.68, -4.72, 18.94], [-3.87, -7.45, 20.88], [-6.85, -4.47, 20.88], [-5.34, -6.13, 20.91], [-8.18, -3.25, 20.85], [-5.19, -9.06, 20.82], [-8.21, -0.34, 20.83], [-6.75, -4.73, 22.85], [-7.08, -1.66, 23.22], [-9.86, -4.55, 23.32], [-3.81, -7.56, 22.95], [-6.87, -4.6, 24.84], [-3.95, -7.39, 24.76], [-8.26, -3.15, 24.79], [-5.23, -6.1, 24.86], [-8.38, -0.37, 24.8], [-5.08, -8.97, 24.97], [-5.9, -7.04, 50.79], [-4.21, 0.63, 50.64], [-3.63, -6.89, 49.92], [-4.29, -1.64, 49.76], [-9.2, -7.62, 49.76], [-6.5, -1.85, 48.75], [-6.99, -7.43, 48.7], [-3.88, 1.79, 48.57], [-6.93, -5.16, 47.86], [-6.15, 1.61, 47.66], [-6.36, -9.97, 45.78], [-5.6, -3.23, 45.48], [-3.22, 1.36, 44.91], [-5.55, -0.95, 44.67], [-6.03, -6.51, 44.66], [-3.33, -0.75, 43.66], [-8.25, -6.74, 43.65], [-8.91, -1.51, 43.42], [-2.89, 2.52, 42.84], [-6.63, -1.31, 42.54], [-6.06, -7.03, 40.73], [-4.37, 0.67, 40.44], [-3.79, -6.82, 39.85], [-4.43, -1.6, 39.63], [-9.36, -7.6, 39.61], [-6.65, -1.82, 38.62], [-7.15, -7.38, 38.6], [-4.05, 1.83, 38.37], [-7.08, -5.1, 37.79], [-6.32, 1.63, 37.49], [-6.36, -9.97, 35.68], [-5.6, -3.23, 35.38], [-3.22, 1.36, 34.81], [-5.55, -0.95, 34.57], [-6.03, -6.51, 34.56], [-3.33, -0.75, 33.56], [-8.25, -6.74, 33.55], [-8.91, -1.51, 33.32], [-2.89, 2.52, 32.74], [-6.63, -1.31, 32.44], [-6.15, -7.52, 30.29], [-4.05, 0.59, 30.19], [-3.78, -7.17, 29.86], [-4.31, -1.79, 29.81], [-3.86, 3.7, 28.53], [-6.58, -2.06, 28.83], [-6.9, -7.62, 27.99], [-4.01, 1.34, 27.9], [-6.6, -5.23, 27.68], [-6.39, 0.94, 27.65], [-8.88, -4.16, 50.79], [-1.24, -2.26, 50.64], [-6.61, -4.0, 49.92], [-7.26, 1.24, 49.76], [-6.22, -10.51, 49.76], [-3.52, -4.73, 48.75], [-9.97, -4.55, 48.7], [-0.91, -1.1, 48.57], [-3.96, -8.04, 47.86], [-3.18, -1.27, 47.66], [-9.33, -7.08, 45.78], [-8.58, -0.35, 45.48], [-6.19, 4.24, 44.91], [-2.57, -3.84, 44.67], [-9.01, -3.63, 44.66], [-6.3, 2.14, 43.66], [-5.28, -9.63, 43.65], [-5.93, -4.4, 43.42], [-5.87, 5.4, 42.84], [-3.66, -4.2, 42.54], [-9.03, -4.14, 40.73], [-1.4, -2.21, 40.44], [-6.76, -3.93, 39.85], [-7.41, 1.28, 39.63], [-6.39, -10.48, 39.61], [-3.68, -4.7, 38.62], [-10.12, -4.49, 38.6], [-1.08, -1.06, 38.37], [-4.11, -7.98, 37.79], [-3.35, -1.26, 37.49], [-9.33, -7.08, 35.68], [-8.58, -0.35, 35.38], [-6.19, 4.24, 34.81], [-2.57, -3.84, 34.57], [-9.01, -3.63, 34.56], [-6.3, 2.14, 33.56], [-5.28, -9.63, 33.55], [-5.93, -4.4, 33.32], [-5.87, 5.4, 32.74], [-3.66, -4.2, 32.44], [-9.25, -4.62, 30.15], [-1.12, -2.16, 30.06], [-6.85, -4.25, 29.88], [-7.32, 1.2, 29.87], [-0.9, 0.84, 27.95], [-3.58, -4.93, 28.85], [-9.8, -4.64, 27.78], [-1.12, -1.63, 27.7], [-9.64, -2.25, 27.59], [-3.5, -1.9, 27.53]], "relaxed_positions_A": [[-6.74, 1.56, 6.81], [-1.5, -1.91, 6.91], [-4.3, -4.34, 6.84], [-3.88, -2.07, 6.94], [-7.05, 1.13, 8.8], [-4.12, -1.68, 8.76], [-2.16, -2.91, 8.86], [-5.62, -0.61, 8.7], [-2.78, -0.24, 8.73], [-4.97, -3.51, 8.9], [-3.85, -1.85, 10.77], [-4.16, -4.44, 10.92], [-1.41, -1.68, 10.86], [-6.83, 1.11, 10.89], [-4.09, -1.63, 12.85], [-7.05, 1.24, 12.85], [-5.49, -0.27, 12.85], [-2.42, -3.25, 12.85], [-5.32, -3.32, 12.85], [-2.44, -0.35, 12.85], [-6.85, 1.05, 14.8], [-1.35, -1.49, 14.86], [-4.15, -4.37, 14.86], [-3.88, -1.84, 14.92], [-7.06, 1.25, 16.87], [-4.08, -1.65, 16.87], [-2.52, -3.16, 16.87], [-5.39, -0.37, 16.87], [-2.52, -0.44, 16.87], [-5.24, -3.24, 16.87], [-3.88, -1.84, 18.82], [-4.15, -4.37, 18.88], [-1.35, -1.49, 18.88], [-6.85, 1.05, 18.94], [-4.05, -1.67, 20.87], [-7.1, 1.23, 20.87], [-5.41, -0.23, 20.92], [-2.42, -3.25, 20.84], [-5.35, -3.31, 20.84], [-2.48, -0.29, 20.85], [-6.85, 1.15, 22.84], [-1.18, -1.49, 23.28], [-3.99, -4.42, 23.23], [-3.91, -1.71, 22.95], [-6.98, 1.27, 24.81], [-4.1, -1.58, 24.75], [-2.53, -3.16, 24.81], [-5.44, -0.35, 24.85], [-2.56, -0.4, 24.98], [-5.31, -3.14, 24.8], [-6.39, -9.98, 6.81], [-7.09, -7.68, 6.91], [-4.48, 1.42, 6.84], [-4.06, 3.7, 6.94], [-1.28, 1.13, 8.8], [-4.3, 4.09, 8.76], [-7.76, -8.68, 8.86], [-5.8, 5.16, 8.7], [-8.38, -6.01, 8.73], [-5.14, 2.26, 8.9], [-9.45, -7.62, 10.77], [-4.34, 1.33, 10.92], [-7.01, -7.45, 10.86], [-6.47, -10.43, 10.89], [-4.26, 4.14, 12.85], [-1.28, 1.24, 12.85], [-5.67, 5.5, 12.85], [-2.59, 2.52, 12.85], [-5.5, 2.45, 12.85], [-8.03, -6.12, 12.85], [-1.08, 1.05, 14.8], [-6.94, -7.26, 14.86], [-4.32, 1.39, 14.86], [-4.06, 3.93, 14.92], [-1.29, 1.25, 16.87], [-4.25, 4.12, 16.87], [-2.69, 2.61, 16.87], [-5.57, 5.4, 16.87], [-8.12, -6.21, 16.87], [-5.41, 2.53, 16.87], [-4.06, 3.93, 18.82], [-4.32, 1.39, 18.88], [-6.94, -7.26, 18.88], [-1.08, 1.05, 18.94], [-9.71, -7.37, 20.86], [-6.67, -10.31, 20.9], [-11.11, -6.02, 20.95], [-2.6, 2.52, 20.91], [-5.47, 2.45, 20.86], [-8.03, -6.14, 20.86], [-6.63, -10.35, 22.96], [-6.77, -7.29, 22.59], [-4.29, 1.23, 22.59], [-9.45, -7.63, 22.95], [-6.77, -10.21, 24.94], [-9.56, -7.52, 24.75], [-8.17, -8.84, 25.22], [-11.0, -6.13, 24.79], [-8.28, -6.08, 24.98], [-5.52, 2.68, 24.98], [-6.57, -4.21, 6.81], [-7.27, -1.91, 6.91], [-10.07, -4.34, 6.84], [-3.7, -7.84, 6.94], [-6.87, -4.64, 8.8], [-3.95, -7.45, 8.76], [-7.93, -2.91, 8.86], [-5.45, -6.38, 8.7], [-8.55, -0.24, 8.73], [-4.79, -9.28, 8.9], [-3.67, -7.62, 10.77], [-9.94, -4.44, 10.92], [-7.18, -1.68, 10.86], [-6.65, -4.66, 10.89], [-3.91, -7.4, 12.85], [-6.87, -4.53, 12.85], [-5.31, -6.04, 12.85], [-8.19, -3.25, 12.85], [-5.14, -9.09, 12.85], [-8.21, -0.35, 12.85], [-6.68, -4.72, 14.8], [-7.12, -1.49, 14.86], [-9.92, -4.37, 14.86], [-3.7, -7.61, 14.92], [-6.89, -4.52, 16.87], [-3.9, -7.42, 16.87], [-8.29, -3.16, 16.87], [-5.21, -6.14, 16.87], [-8.29, -0.44, 16.87], [-5.06, -9.01, 16.87], [-3.7, -7.61, 18.82], [-9.92, -4.37, 18.88], [-7.12, -1.49, 18.88], [-6.68, -4.72, 18.94], [-3.86, -7.44, 20.87], [-6.86, -4.48, 20.87], [-5.35, -6.13, 20.92], [-8.19, -3.25, 20.84], [-5.2, -9.04, 20.84], [-8.22, -0.32, 20.84], [-6.76, -4.73, 22.85], [-7.05, -1.66, 23.26], [-9.88, -4.55, 23.32], [-3.84, -7.57, 22.96], [-6.88, -4.61, 24.83], [-3.95, -7.38, 24.76], [-8.26, -3.14, 24.81], [-5.23, -6.09, 24.87], [-8.38, -0.36, 24.82], [-5.07, -8.98, 25.01], [-5.79, -7.14, 50.75], [-4.1, 0.53, 50.6], [-3.52, -6.99, 49.88], [-4.18, -1.74, 49.72], [-9.09, -7.72, 49.72], [-6.39, -1.94, 48.71], [-6.88, -7.53, 48.67], [-3.77, 1.69, 48.54], [-6.82, -5.25, 47.82], [-6.04, 1.52, 47.63], [-6.25, -10.06, 45.74], [-5.49, -3.33, 45.44], [-3.11, 1.26, 44.87], [-5.44, -1.05, 44.64], [-5.92, -6.61, 44.62], [-3.22, -0.85, 43.62], [-8.14, -6.84, 43.61], [-8.8, -1.61, 43.38], [-2.78, 2.42, 42.8], [-6.52, -1.41, 42.51], [-5.95, -7.13, 40.69], [-4.26, 0.58, 40.4], [-3.68, -6.92, 39.82], [-4.32, -1.7, 39.59], [-9.25, -7.7, 39.57], [-6.54, -1.92, 38.58], [-7.04, -7.47, 38.56], [-3.94, 1.73, 38.33], [-6.97, -5.19, 37.75], [-6.21, 1.53, 37.46], [-6.25, -10.06, 35.64], [-5.49, -3.33, 35.34], [-3.11, 1.26, 34.77], [-5.44, -1.05, 34.53], [-5.92, -6.61, 34.52], [-3.22, -0.85, 33.52], [-8.14, -6.84, 33.51], [-8.8, -1.61, 33.28], [-2.78, 2.42, 32.7], [-6.52, -1.41, 32.4], [-6.1, -7.57, 30.31], [-4.04, 0.52, 30.17], [-3.74, -7.23, 29.85], [-4.29, -1.84, 29.77], [-3.83, 3.63, 28.73], [-6.56, -2.11, 28.79], [-6.91, -7.67, 28.02], [-4.0, 1.31, 27.9], [-6.59, -5.28, 27.68], [-6.37, 0.89, 27.63], [-8.77, -4.26, 50.75], [-1.13, -2.36, 50.6], [-6.5, -4.1, 49.88], [-7.15, 1.14, 49.72], [-6.11, -10.61, 49.72], [-3.41, -4.83, 48.71], [-9.86, -4.65, 48.67], [-0.8, -1.19, 48.54], [-3.85, -8.14, 47.82], [-3.07, -1.37, 47.63], [-9.22, -7.18, 45.74], [-8.47, -0.45, 45.44], [-6.08, 4.15, 44.87], [-2.46, -3.94, 44.64], [-8.9, -3.73, 44.62], [-6.19, 2.04, 43.62], [-5.17, -9.72, 43.61], [-5.82, -4.5, 43.38], [-5.76, 5.3, 42.8], [-3.55, -4.29, 42.51], [-8.92, -4.24, 40.69], [-1.29, -2.31, 40.4], [-6.65, -4.03, 39.82], [-7.3, 1.18, 39.59], [-6.28, -10.58, 39.57], [-3.57, -4.8, 38.58], [-10.01, -4.59, 38.56], [-0.97, -1.16, 38.33], [-4.0, -8.08, 37.75], [-3.24, -1.36, 37.46], [-9.22, -7.18, 35.64], [-8.47, -0.45, 35.34], [-6.08, 4.15, 34.77], [-2.46, -3.94, 34.53], [-8.9, -3.73, 34.52], [-6.19, 2.04, 33.52], [-5.17, -9.72, 33.51], [-5.82, -4.5, 33.28], [-5.76, 5.3, 32.7], [-3.55, -4.29, 32.4], [-9.21, -4.69, 30.14], [-1.11, -2.23, 30.03], [-6.82, -4.3, 29.86], [-7.28, 1.14, 29.84], [-0.86, 0.76, 28.0], [-3.56, -4.99, 28.82], [-9.78, -4.72, 27.75], [-1.09, -1.7, 27.66], [-9.63, -2.3, 27.59], [-3.48, -1.99, 27.5]], "largest_force_eV_per_A": 0.059}, "notes_on_the_results": {"warnings": ["The joined cell has rearranged, moving an atom of Se in As₂Se₃ by 1.5 Å, and another search could end elsewhere.", "The comparison with measurements had no search of the whole zone, and took every spin–orbit shift from r²SCAN, so it doesn't test how the edges of Pb₂ZrTiO₆ are found here."]}, "run_times": ["structure search with the learned potential PET-MAD and D3 (250 atoms): 986 s on 16 vCPUs (AMD EPYC).", "r²SCAN+rVV10 potentials and edges of a bulk crystal in our DFT code, 2 runs (10 to 20 atoms): 7 s each on 16 vCPUs (AMD EPYC).", "HSE06 band edges of a bulk crystal in our DFT code, 2 runs (10 to 20 atoms): 35 to 39 s each on 16 vCPUs (AMD EPYC, Intel Xeon).", "r²SCAN+rVV10 relaxation of a slab in our DFT code, 5 runs (100 to 250 atoms): 119 to 2,273 s each on 16 vCPUs (AMD EPYC, Intel Xeon).", "r²SCAN+rVV10 single point of a slab in our DFT code, 5 runs (100 to 250 atoms): 110 to 1,128 s each on 16 vCPUs (AMD EPYC).", "HSE06 band edges of Pb₂ZrTiO₆, at listed points and over the zone, in our DFT code (10 atoms): 21 s on 16 vCPUs (AMD EPYC).", "HSE06 band edges of Pb₂ZrTiO₆ over the zone, without and with spin–orbit coupling, each started from r²SCAN, in our DFT code (10 atoms): 351 s on 16 vCPUs (Intel Xeon).", "HSE06 band edges of As₂Se₃, at listed points and over the zone, in our DFT code (20 atoms): 42 s on 16 vCPUs (Intel Xeon)."]}